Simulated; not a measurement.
{"material": "R-3m YOF(0001) on F-43m AlP(111)A", "family": "junctions of semiconductors and insulators", "design": {"substrate": "AlP", "film": "YOF", "fit": 1}, "method": "One abrupt interface between two stoichiometric slabs in vacuum, at 0 K, with the film strained to the substrate. Indices are on the axes of each space group's standard setting. Each crystal was relaxed beforehand in r²SCAN+rVV10 in VASP. The learned potential PET-MAD ranked its faces and endings, and with D3 chose the arrangement, and but for magnetic metals and some other magnets set the film's thinning and inner displacements and each slab's far face, which DFT holds as they are. r²SCAN+rVV10 in our DFT code (PAW, 480 eV, dipole correction) relaxed up to 6 Å on each side of the interface, and the same atoms of each slab alone, for up to three pairs of endings. The values are those of the pair with the highest work of separation less the cost of its two cuts, which is the potential's less what the bare slabs gain in DFT. Band edges are those of the unstrained bulk crystals in HSE06, plus any spin–orbit shift from r²SCAN in VASP, lined up by the atoms' potentials in each slab's middle, and followed to the interface along any field there.", "check_against_measurements": {"summary": "The valence offsets were compared with published measurements on 103 pairs, whatever face was measured, and the conduction offsets on 40, many of them derived from measured gaps. They were 0.91 and 0.93 eV off (root mean square). Half of the valence offsets were within 0.38 eV, but 19 missed by over 1 eV, and the worst by 3.9 eV. Sorted afterwards, those with a face that is said to be made neutral by a partly filled plane, or with a warning of a field, did no better than predicting no change, and those with a gap of over 6 eV were about 1.2 eV off. The work and the dipole are unchecked. About a fifth of the library was added after this comparison: most of its magnets, ordered alloys and semimetals, every crystal of over 24 atoms, and those with Pr, Nd or a noble gas.", "properties": {"valence offset": {"bar": "missed, with a mean error in a change of 0.92 eV, against a bar of 0.35 and 1.76 for predicting no change", "least_change_taken_as_resolved": "0.95 eV"}, "conduction offset": {"bar": "missed, with a mean error in a change of 0.70 eV, against a bar of 0.35 and 1.42 for predicting no change", "least_change_taken_as_resolved": "0.95 eV"}}}, "known_limit": "Our DFT code often warns that a k-mesh, which is shifted off Γ, lacks the crystal's symmetry. For 107 bulk crystals with that warning, the HSE06 gaps were within 0.1 eV of VASP's. Its effect on the slabs is untested.", "warnings": ["Nothing tests how far the two crystals would react in time, or whether this interface could be grown. Other faces, endings or oxygen contents can give very different values."], "caution": "Some of these results are doubtful; see the notes after them.", "substrate": {"formula": "AlP", "space_group": "F-43m", "lattice_lengths_A": [5.464, 5.464, 5.464], "face": "(111)A", "cells_in_the_ending": 4, "outer_planes_before_relaxing": "Al₃, P₄ at 0.8 Å", "on_the_relaxed_bare_face": "each element's outermost atom lies at a depth of 0.0 Å for Al and 0.1 Å for P", "hse06_gap_eV": 2.27, "r2scan_rvv10_gap_without_spin_orbit_coupling_eV": 1.86, "spin_orbit_coupling_included": false, "bare_ionisation_energy_eV": 5.39, "bare_electron_affinity_eV": 3.12}, "film": {"formula": "YOF", "space_group": "R-3m", "lattice_lengths_A": [3.786, 3.786, 18.832], "face": "(0001)", "cells_in_the_ending": 1, "outer_planes_before_relaxing": "F, Y at 1.0 Å, O at 1.6 Å", "on_the_relaxed_bare_face": "each element's outermost atom lies at a depth of 0.0 Å for F, 1.0 Å for Y and 1.6 Å for O", "note": "The lattice lengths are the unstrained crystal's, and the bare levels the strained film's.", "hse06_gap_eV": 6.66, "r2scan_rvv10_gap_without_spin_orbit_coupling_eV": 5.47, "spin_orbit_coupling_included": true, "bare_ionisation_energy_eV": 7.46, "bare_electron_affinity_eV": 0.8}, "fit": "4 cells of YOF(0001) on 4 of AlP(111)A, with [11-20] along [10-1], in 51.7 Å² and 128 atoms; the film is strained by +2.0% and +2.0% in the plane and −1.8% along its normal", "values": {"valence_offset_eV": -3.25, "conduction_offset_eV": 1.15, "work_of_separation_J_per_m2": 1.18, "shortest_distance_across_A": 1.87, "interface_dipole_eV": -1.17, "alignment": "straddling (type I), with the lower conduction edge in AlP and the higher valence edge in AlP"}, "standard_errors": {}, "definitions": {"valence_offset_eV": "The film's valence edge less the substrate's.", "conduction_offset_eV": "The film's conduction edge less the substrate's.", "work_of_separation_J_per_m2": "The energy to part the interface into two relaxed slabs, with the film still strained.", "shortest_distance_across_A": "The shortest distance between an atom of the substrate and one of the film.", "interface_dipole_eV": "How far joining raises the film's levels against the substrate's, from where a common vacuum level puts them."}, "search": ["the learned potential PET-MAD, with D3's dispersion, relaxed 32 placings of 2 pairs of endings, and has a work of separation of 1.31 J/m² for this one", "AlP(111)A is made neutral by a partly filled outer plane, and ends, before relaxing and in 4 cells of its face, in Al₃, P₄ at 0.8 Å", "YOF ends, before relaxing and in one cell of its face, in F, Y at 1.0 Å, O at 1.6 Å"], "other_endings": ["in the same DFT with AlP ending in P, Al₄ at 2.4 Å, which ranks 1.12 J/m² behind: valence offset −0.78 eV, conduction offset +3.62 eV, dipole +0.13 eV and work of separation 0.27 J/m², with a bare ionisation energy of 6.55 eV for AlP and Y–P nearest across (its joined cell's furthest atom, of P, moved 2.36 Å; less sure, for states deep in a bare slab's gap, a rearranged joined cell and a rearranged bare slab)"], "bonding": "shortest distance across 1.87 Å (F–Al, the film's atom first); contacts within 1.17 times their covalent radii and 0.7 Å of both atoms' shortest: F–Al 5.8 per nm² at 1.87 Å, Y–P 7.7 per nm² at 3.18–3.33 Å", "structure": {"cell_A": [[7.727, 0.0, 0.0], [3.863, 6.692, 0.0], [0.0, 0.0, 53.76]], "symbols": "Al P P P P Al Al Al Al P P P P Al Al Al Al P P P P Al Al Al Al P P P P Al Al Al Al P P P P Al Al Al Al P P P P Al Al Al Al P P P P Al Al Al F Y O O Y F F Y O O Y F F Y O O Y F F Y O O Y F F Y O O Y F F Y O O Y F F Y O O Y F F Y O O Y F F Y O O Y F F Y O O Y F F Y O O Y F F Y O O Y F", "substrate_atoms": 56, "positions_from_the_learned_potential_A": [[1.93, 1.12, 7.26], [3.77, 2.18, 8.16], [5.79, 5.69, 8.15], [7.82, 2.18, 8.15], [9.66, 5.58, 7.98], [11.44, 6.61, 9.03], [9.66, 3.51, 9.03], [7.87, 6.61, 9.03], [5.79, 3.35, 8.67], [5.79, 3.35, 11.14], [7.73, 6.69, 11.37], [9.66, 3.35, 11.37], [11.58, 6.69, 11.37], [1.93, 1.12, 12.09], [3.86, 4.46, 12.09], [5.8, 1.12, 12.09], [7.73, 4.46, 12.09], [7.73, 4.46, 14.46], [5.8, 1.12, 14.46], [3.86, 4.46, 14.46], [1.93, 1.12, 14.46], [3.86, 2.23, 15.25], [5.8, 5.58, 15.25], [7.73, 2.23, 15.25], [9.66, 5.58, 15.25], [9.66, 5.58, 17.61], [7.73, 2.23, 17.61], [5.8, 5.58, 17.61], [3.86, 2.23, 17.61], [5.8, 3.35, 18.4], [7.73, 6.69, 18.4], [1.93, 3.35, 18.4], [3.86, 6.69, 18.4], [0.0, 0.0, 20.77], [1.93, 3.35, 20.77], [7.73, 6.69, 20.77], [5.8, 3.35, 20.77], [7.73, 4.46, 21.56], [5.8, 1.12, 21.56], [3.86, 4.46, 21.56], [1.93, 1.12, 21.56], [1.92, 1.11, 23.9], [3.86, 4.47, 23.9], [5.81, 1.11, 23.9], [7.73, 4.46, 23.92], [9.66, 5.58, 24.74], [7.73, 2.22, 24.74], [5.79, 5.58, 24.74], [3.86, 2.23, 24.63], [3.86, 2.22, 27.0], [5.64, 5.66, 27.08], [7.73, 2.04, 27.08], [9.82, 5.66, 27.08], [9.55, 3.4, 27.41], [7.73, 6.56, 27.41], [5.91, 3.4, 27.41], [3.87, 2.23, 46.5], [5.8, 3.34, 45.49], [3.87, 4.46, 44.94], [5.8, 3.34, 43.26], [7.73, 4.46, 42.72], [3.87, 2.23, 41.7], [5.8, 1.11, 40.34], [3.87, 2.22, 39.32], [5.8, 3.34, 38.79], [3.87, 2.22, 37.07], [5.8, 3.34, 36.54], [3.87, 4.46, 35.53], [5.81, 3.35, 34.12], [7.73, 4.45, 33.12], [3.87, 2.22, 32.65], [5.75, 1.14, 30.9], [3.87, 2.22, 30.45], [5.8, 3.34, 29.26], [7.73, 2.23, 46.5], [1.93, 3.34, 45.49], [7.73, 4.46, 44.94], [1.94, 3.34, 43.26], [3.86, 4.46, 42.72], [7.73, 2.23, 41.7], [1.93, 1.11, 40.34], [7.73, 2.22, 39.32], [1.93, 3.34, 38.79], [7.73, 2.22, 37.07], [1.94, 3.34, 36.54], [7.73, 4.46, 35.53], [9.65, 3.35, 34.12], [3.87, 4.45, 33.17], [7.73, 2.21, 32.58], [1.99, 1.14, 30.9], [7.73, 2.16, 30.38], [1.94, 3.34, 29.26], [5.8, 5.57, 46.5], [7.73, 6.68, 45.49], [1.94, 1.11, 44.94], [7.73, 6.69, 43.26], [5.8, 1.11, 42.72], [5.8, 5.57, 41.7], [7.73, 4.46, 40.34], [5.8, 5.57, 39.32], [7.73, 6.69, 38.79], [5.8, 5.57, 37.07], [7.73, 6.69, 36.54], [1.93, 1.11, 35.53], [7.73, 6.67, 34.12], [5.8, 1.11, 33.17], [5.78, 5.58, 32.58], [7.73, 4.45, 30.84], [5.75, 5.6, 30.38], [7.73, 6.69, 29.26], [9.66, 5.57, 46.5], [3.87, 6.68, 45.49], [5.8, 1.11, 44.94], [3.87, 6.69, 43.26], [1.93, 1.11, 42.72], [9.66, 5.57, 41.7], [3.87, 4.46, 40.34], [9.66, 5.57, 39.32], [3.87, 6.69, 38.79], [9.66, 5.57, 37.07], [3.87, 6.69, 36.54], [5.8, 1.11, 35.53], [3.87, 6.68, 34.13], [1.94, 1.11, 33.17], [9.68, 5.58, 32.58], [3.87, 4.39, 30.9], [9.71, 5.6, 30.38], [3.87, 6.68, 29.63]], "relaxed_positions_A": [[1.93, 1.12, 7.26], [3.77, 2.18, 8.16], [5.79, 5.69, 8.15], [7.82, 2.18, 8.15], [9.66, 5.58, 7.98], [11.44, 6.61, 9.03], [9.66, 3.51, 9.03], [7.87, 6.61, 9.03], [5.79, 3.35, 8.67], [5.79, 3.35, 11.14], [7.73, 6.69, 11.37], [9.66, 3.35, 11.37], [11.58, 6.69, 11.37], [1.93, 1.12, 12.09], [3.86, 4.46, 12.09], [5.8, 1.12, 12.09], [7.73, 4.46, 12.09], [7.73, 4.46, 14.46], [5.8, 1.12, 14.46], [3.86, 4.46, 14.46], [1.93, 1.12, 14.46], [3.86, 2.23, 15.25], [5.8, 5.58, 15.25], [7.73, 2.23, 15.25], [9.66, 5.58, 15.25], [9.66, 5.58, 17.61], [7.73, 2.23, 17.61], [5.8, 5.58, 17.61], [3.86, 2.23, 17.61], [5.8, 3.35, 18.4], [7.73, 6.69, 18.4], [1.93, 3.35, 18.4], [3.86, 6.69, 18.4], [0.0, 0.0, 20.77], [1.93, 3.35, 20.77], [7.73, 6.69, 20.77], [5.8, 3.35, 20.77], [7.73, 4.46, 21.56], [5.8, 1.12, 21.56], [3.86, 4.46, 21.56], [1.93, 1.12, 21.56], [1.92, 1.11, 23.92], [3.86, 4.47, 23.92], [5.81, 1.11, 23.92], [7.73, 4.46, 23.94], [9.67, 5.58, 24.76], [7.73, 2.22, 24.76], [5.79, 5.58, 24.76], [3.86, 2.23, 24.63], [3.86, 2.23, 27.02], [5.62, 5.67, 27.12], [7.73, 2.03, 27.12], [9.83, 5.67, 27.12], [9.54, 3.41, 27.41], [7.73, 6.56, 27.41], [5.91, 3.41, 27.41], [3.87, 2.23, 46.43], [5.8, 3.34, 45.41], [3.87, 4.46, 44.87], [5.8, 3.34, 43.19], [7.73, 4.46, 42.65], [3.86, 2.23, 41.62], [5.8, 1.11, 40.26], [3.86, 2.23, 39.25], [5.8, 3.34, 38.72], [3.87, 2.23, 37.0], [5.8, 3.34, 36.47], [3.86, 4.46, 35.46], [5.81, 3.35, 34.09], [7.73, 4.46, 33.04], [3.86, 2.23, 32.6], [5.74, 1.15, 30.85], [3.86, 2.23, 30.35], [5.8, 3.35, 29.28], [7.73, 2.23, 46.43], [1.93, 3.34, 45.41], [7.73, 4.46, 44.87], [1.93, 3.34, 43.19], [3.86, 4.46, 42.65], [7.73, 2.23, 41.62], [1.93, 1.11, 40.26], [7.73, 2.23, 39.25], [1.93, 3.34, 38.72], [7.73, 2.23, 37.0], [1.93, 3.34, 36.47], [7.73, 4.46, 35.46], [9.64, 3.35, 34.09], [3.86, 4.46, 33.09], [7.73, 2.21, 32.53], [1.99, 1.15, 30.85], [7.73, 2.18, 30.29], [1.93, 3.35, 29.28], [5.8, 5.58, 46.43], [7.73, 6.69, 45.41], [1.93, 1.11, 44.87], [7.73, 6.69, 43.19], [5.8, 1.11, 42.65], [5.8, 5.57, 41.62], [7.73, 4.46, 40.26], [5.8, 5.57, 39.25], [7.73, 6.69, 38.72], [5.8, 5.57, 37.0], [7.73, 6.69, 36.47], [1.93, 1.11, 35.46], [7.73, 6.67, 34.09], [5.79, 1.11, 33.09], [5.78, 5.58, 32.53], [7.73, 4.46, 30.81], [5.75, 5.6, 30.29], [7.73, 6.68, 29.28], [9.66, 5.58, 46.43], [3.86, 6.69, 45.41], [5.8, 1.11, 44.87], [3.87, 6.69, 43.19], [1.93, 1.11, 42.65], [9.66, 5.57, 41.62], [3.86, 4.46, 40.26], [9.66, 5.57, 39.25], [3.86, 6.69, 38.72], [9.66, 5.57, 37.0], [3.87, 6.69, 36.47], [5.8, 1.11, 35.46], [3.86, 6.69, 34.1], [1.94, 1.11, 33.09], [9.68, 5.58, 32.53], [3.86, 4.39, 30.85], [9.7, 5.6, 30.29], [3.86, 6.69, 29.67]], "largest_force_eV_per_A": 0.014}, "notes_on_the_results": {"warnings": ["AlP's bare levels, and so the dipole, are those of its partly filled plane, and may be far from a real surface's. So may the line-up, where the crystals hardly bond."]}, "run_times": ["structure search with the learned potential PET-MAD and D3 (128 atoms): 376 s on 16 vCPUs (AMD EPYC).", "r²SCAN+rVV10 potentials and edges of a bulk crystal in our DFT code, 2 runs (2 to 6 atoms): 11 to 12 s each on 16 vCPUs (AMD EPYC).", "HSE06 band edges of a bulk crystal in our DFT code, 2 runs (2 to 6 atoms): 4 to 9 s each on 16 vCPUs (AMD EPYC).", "r²SCAN+rVV10 relaxation of a slab in our DFT code, 5 runs (56 to 128 atoms): 64 to 1,173 s each on 16 vCPUs (AMD EPYC, Intel Xeon).", "r²SCAN+rVV10 single point of a slab in our DFT code, 5 runs (56 to 128 atoms): 18 to 113 s each on 16 vCPUs (AMD EPYC)."]}